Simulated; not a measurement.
{"material": "Pnma BaCu₂Se₂(001) on I-42m Ag₂BaGeS₄(110)", "family": "junctions of semiconductors and insulators", "design": {"substrate": "Ag2BaGeS4", "film": "BaCu2Se2", "fit": 1}, "method": "One abrupt interface between two stoichiometric slabs in vacuum, at 0 K, with the film strained to the substrate. Each crystal was relaxed beforehand in r²SCAN+rVV10 in VASP. The learned potential PET-MAD ranked its faces and endings, and with D3 chose the arrangement, and but for a ferromagnet set the film's thinning and inner displacements and each slab's far face, which DFT holds as they are. r²SCAN+rVV10 in our DFT code (PAW, 480 eV, dipole correction) relaxed up to 6 Å on each side of the interface, and the same atoms of each slab alone, for up to three pairs of endings. The values are those of the pair with the highest work of separation less what its two cuts cost in the potential. Band edges are those of the unstrained bulk crystals in HSE06, plus any spin–orbit shift from r²SCAN in VASP, lined up by the atoms' potentials in each slab's middle, and followed to the interface along any field there.", "check_against_measurements": {"summary": "The valence offsets were compared with published measurements on 103 pairs, whatever face was measured, and the conduction offsets on 40, many of them derived from measured gaps. They were 0.91 and 0.93 eV off (root mean square). Half of the valence offsets were within 0.38 eV, but 19 missed by over 1 eV, and the worst by 3.9 eV. Sorted afterwards, those with a face that is said to be made neutral by a partly filled plane, or with a warning of a field, did no better than predicting no change, and those with a gap of over 6 eV were about 1.2 eV off. The work and the dipole are unchecked. About a fifth of the library was added after this comparison: most of its magnets, ordered alloys and semimetals, every crystal of over 24 atoms, and those with Pr, Nd or a noble gas.", "properties": {"valence offset": {"bar": "missed, with a mean error in a change of 0.92 eV, against a bar of 0.35 and 1.76 for predicting no change", "least_change_taken_as_resolved": "0.95 eV"}, "conduction offset": {"bar": "missed, with a mean error in a change of 0.70 eV, against a bar of 0.35 and 1.42 for predicting no change", "least_change_taken_as_resolved": "0.95 eV"}}}, "known_limit": "An outer plane is only partly filled on Ag₂BaGeS₄(110) (which keeps Ag of a plane of Ag₂). Such a face's bare levels may be far from a real surface's, and so may the line-up where the crystals hardly bond. The comparison with measurements didn't count these among its partly filled polar planes. Where a line on other endings gives only their values, their warnings weren't printed. Such an ending may have a field, charge in its bands, next to no gap or rearranged atoms, as about half of those in a test of junctions did. Our DFT code often warns that a k-mesh, which is shifted off Γ, lacks the crystal's symmetry. For 107 bulk crystals with that warning, the HSE06 gaps were within 0.1 eV of VASP's. Its effect on the slabs is untested.", "warnings": ["Nothing tests whether the two crystals would react, or whether this interface could be grown. Other faces, endings or oxygen contents can give very different values."], "caution": "Some of these results are doubtful; see the notes after them.", "substrate": {"formula": "Ag2BaGeS4", "space_group": "I-42m", "lattice_lengths_A": [6.813, 6.813, 8.001], "face": "(110)", "cells_in_the_ending": 1, "outer_planes_before_relaxing": "Ag, S at 0.6 Å, BaGeS₂ at 2.4 Å", "hse06_gap_eV": 1.63, "spin_orbit_coupling_included": true, "bare_ionisation_energy_eV": 4.82, "bare_electron_affinity_eV": 3.19}, "film": {"formula": "BaCu2Se2", "space_group": "Pnma", "lattice_lengths_A": [9.511, 4.175, 10.752], "face": "(001)", "cells_in_the_ending": 1, "outer_planes_before_relaxing": "Cu, CuSe at 0.8 Å, CuSe at 1.6 Å, Cu at 2.4 Å", "hse06_gap_eV": 1.69, "spin_orbit_coupling_included": true, "bare_ionisation_energy_eV": 5.6, "bare_electron_affinity_eV": 3.91}, "fit": "2 cells of BaCu₂Se₂(001) on 2 of Ag₂BaGeS₄(110), with [010] along [001], in 77.1 Å² and 180 atoms; the film is strained by +1.3% and −4.2% in the plane and +1.3% along its normal", "values": {"valence_offset_eV": -0.2, "conduction_offset_eV": -0.13, "work_of_separation_J_per_m2": 1.05, "shortest_distance_across_A": 2.22, "interface_dipole_eV": 0.59, "alignment": "between types I and II, as the two conduction edges are nearly level"}, "standard_errors": {}, "definitions": {"valence_offset_eV": "The film's valence edge less the substrate's.", "conduction_offset_eV": "The film's conduction edge less the substrate's.", "work_of_separation_J_per_m2": "The energy to part the interface into two relaxed slabs, with the film still strained.", "shortest_distance_across_A": "The shortest distance between an atom of the substrate and one of the film.", "interface_dipole_eV": "How far joining raises the film's levels against the substrate's, from where a common vacuum level puts them."}, "search": ["the learned potential PET-MAD, with D3's dispersion, relaxed 80 placings of 3 pairs of endings, and has a work of separation of 1.07 J/m² for this one", "Ag₂BaGeS₄ ends, before relaxing and in one cell of its face, in Ag, S at 0.6 Å, BaGeS₂ at 2.4 Å", "BaCu₂Se₂ ends, before relaxing and in one cell of its face, in Cu, CuSe at 0.8 Å, CuSe at 1.6 Å, Cu at 2.4 Å"], "other_endings": ["in the same DFT with BaCu₂Se₂ ending in CuSe, Cu at 0.8 Å, BaSe at 1.4 Å, which ranks 0.06 J/m² behind: valence offset +0.03 eV, conduction offset +0.09 eV, dipole +0.24 eV and work of separation 1.00 J/m²", "in the same DFT with BaCu₂Se₂ ending in BaSe, BaSe at 1.7 Å, Cu at 2.4 Å, which ranks 0.34 J/m² behind: valence offset +0.34 eV, conduction offset +0.40 eV, dipole −1.29 eV and work of separation 0.70 J/m²"], "bonding": "shortest distance across 2.22 Å (Cu–S, the film's atom first); contacts within 1.17 times their covalent radii and 0.7 Å of both atoms' shortest: Cu–S 5.2 per nm² at 2.22–2.32 Å, Se–Ag 3.9 per nm² at 2.56–2.65 Å, Cu–Ag 3.9 per nm² at 2.64–2.78 Å", "structure": {"cell_A": [[5.112, 6.155, 0.0], [-7.412, 6.155, 0.0], [0.0, 0.0, 64.0]], "symbols": "Ag S Ba Ge S S S Ag Ag S Ba Ge S S S Ag Ag S Ba Ge S S S Ag Ag S Ba Ge S S S Ag Ag S Ba Ge S S S Ag Ag S Ba Ge S S S Ag Ag S Ba Ge S S S Ag Ag S Ba Ge S S S Ag Ag S Ba Ge S S S Ag Ag S Ba Ge S S S Ag Se Ba Ba Se Cu Cu Se Se Cu Cu Se Ba Ba Se Cu Cu Se Se Cu Cu Se Ba Ba Se Cu Cu Se Se Cu Cu Se Ba Ba Se Cu Cu Se Se Cu Cu Se Ba Ba Se Cu Cu Se Se Cu Cu Se Ba Ba Se Cu Cu Se Se Cu Cu Se Ba Ba Se Cu Cu Se Se Cu Cu Se Ba Ba Se Cu Cu Se Se Cu Cu Se Ba Ba Se Cu Cu Se Se Cu Cu Se Ba Ba Se Cu Cu Se Se Cu Cu", "substrate_atoms": 80, "positions_from_the_learned_potential_A": [[1.85, 6.5, 6.85], [1.58, 2.25, 6.7], [-2.24, 12.25, 8.7], [-4.86, 9.14, 8.55], [2.07, 5.14, 8.77], [-2.66, 8.95, 8.53], [-5.67, 8.23, 10.43], [-0.88, 2.73, 10.97], [-4.02, 6.48, 11.11], [-3.09, 11.31, 11.63], [-4.86, 9.23, 13.44], [0.0, 0.0, 13.44], [-1.76, 8.29, 13.44], [1.06, 5.95, 13.44], [-3.1, 11.35, 15.27], [-4.28, 6.16, 15.85], [-0.57, 3.08, 15.85], [1.76, 2.12, 16.43], [0.0, 0.0, 18.26], [-4.86, 9.23, 18.26], [1.95, 5.21, 18.26], [-2.65, 9.03, 18.26], [1.76, 2.12, 20.08], [-0.57, 3.08, 20.66], [-4.28, 6.16, 20.66], [-3.1, 11.35, 21.24], [2.56, 3.08, 23.07], [0.0, 0.0, 23.07], [-1.76, 8.29, 23.07], [1.06, 5.95, 23.07], [-3.09, 11.33, 24.89], [-4.04, 6.34, 25.48], [-0.82, 2.83, 25.54], [-5.73, 8.14, 25.94], [-2.35, 12.15, 27.92], [-4.87, 9.12, 27.73], [1.96, 5.12, 27.68], [-2.68, 8.96, 27.88], [-5.7, 8.08, 29.5], [1.97, 6.09, 29.95], [-4.41, 6.5, 6.85], [0.43, 8.4, 6.7], [-1.09, 6.09, 8.7], [1.4, 9.14, 8.55], [-4.19, 5.14, 8.77], [-1.51, 2.8, 8.53], [0.59, 8.23, 10.43], [-2.03, 8.88, 10.97], [2.24, 6.48, 11.11], [-1.94, 5.16, 11.63], [-3.71, 3.08, 13.44], [-1.15, 6.16, 13.44], [-0.61, 2.13, 13.44], [-5.21, 5.95, 13.44], [-1.95, 5.19, 15.27], [1.98, 6.16, 15.85], [-1.72, 9.23, 15.85], [0.61, 8.27, 16.43], [-1.15, 6.16, 18.26], [-3.71, 3.08, 18.26], [-4.31, 5.21, 18.26], [-1.5, 2.87, 18.26], [0.61, 8.27, 20.08], [-1.72, 9.23, 20.66], [1.98, 6.16, 20.66], [-1.95, 5.19, 21.24], [-3.71, 3.08, 23.07], [-1.15, 6.16, 23.07], [-0.61, 2.13, 23.07], [-5.21, 5.95, 23.07], [-1.9, 5.18, 24.92], [2.22, 6.47, 25.42], [-1.96, 8.88, 25.51], [0.62, 8.28, 26.1], [-1.1, 6.09, 28.03], [1.37, 9.23, 27.97], [-4.24, 5.24, 27.92], [-1.5, 2.84, 27.99], [0.42, 8.37, 29.76], [-4.23, 5.77, 30.36], [1.79, 3.32, 57.3], [-5.05, 6.4, 57.05], [-1.12, 3.13, 55.84], [-1.92, 6.4, 55.72], [2.23, 2.95, 54.96], [-3.66, 5.24, 54.3], [-5.59, 6.85, 54.11], [0.67, 4.25, 53.42], [-1.26, 5.85, 53.35], [0.19, 2.05, 52.56], [-2.95, 4.65, 51.95], [-3.73, 7.9, 51.83], [-0.02, 4.83, 50.33], [0.75, 1.58, 50.21], [-3.48, 5.08, 49.58], [-4.91, 8.87, 48.82], [-3.0, 7.28, 48.76], [-1.89, 3.77, 47.96], [0.03, 2.18, 47.9], [-1.41, 5.97, 47.15], [1.77, 3.32, 46.51], [-4.87, 6.23, 46.38], [-1.17, 3.15, 44.89], [-1.94, 6.39, 44.76], [2.29, 2.89, 44.13], [-3.68, 5.26, 43.38], [-5.6, 6.85, 43.31], [0.7, 4.2, 42.52], [-1.21, 5.79, 42.45], [0.22, 2.0, 41.7], [-2.95, 4.65, 41.06], [-3.73, 7.9, 40.94], [-0.02, 4.83, 39.45], [0.75, 1.58, 39.32], [-3.48, 5.08, 38.69], [-4.91, 8.87, 37.94], [-3.0, 7.28, 37.87], [-1.89, 3.77, 37.07], [0.03, 2.18, 37.01], [-1.41, 5.97, 36.26], [1.78, 3.36, 35.64], [-4.91, 6.25, 35.61], [-1.11, 3.18, 33.98], [-2.01, 6.42, 33.95], [-4.8, 8.89, 33.45], [-3.96, 5.2, 32.83], [-5.63, 6.86, 32.57], [0.19, 4.69, 31.3], [-1.96, 5.37, 31.64], [-0.45, 2.71, 30.03], [4.34, 6.4, 57.3], [-2.5, 9.48, 57.05], [1.44, 6.21, 55.84], [0.64, 9.48, 55.72], [4.79, 6.03, 54.96], [-1.1, 8.32, 54.3], [-3.03, 9.92, 54.11], [3.23, 7.32, 53.42], [1.3, 8.92, 53.35], [2.74, 5.12, 52.56], [-0.4, 7.73, 51.95], [-1.17, 10.98, 51.83], [2.54, 7.9, 50.33], [3.31, 4.66, 50.21], [-0.92, 8.16, 49.58], [-2.36, 11.95, 48.82], [-0.45, 10.35, 48.76], [0.67, 6.85, 47.96], [2.58, 5.26, 47.9], [1.14, 9.05, 47.15], [4.33, 6.39, 46.51], [-2.32, 9.31, 46.38], [1.39, 6.23, 44.89], [0.62, 9.47, 44.76], [4.85, 5.97, 44.13], [-1.13, 8.33, 43.38], [-3.04, 9.93, 43.31], [3.26, 7.28, 42.52], [1.34, 8.87, 42.45], [2.78, 5.08, 41.7], [-0.4, 7.73, 41.06], [-1.17, 10.98, 40.94], [2.54, 7.9, 39.45], [3.31, 4.66, 39.32], [-0.92, 8.16, 38.69], [-2.36, 11.95, 37.94], [-0.45, 10.35, 37.87], [0.67, 6.85, 37.07], [2.58, 5.26, 37.01], [1.14, 9.05, 36.26], [4.31, 6.41, 35.62], [-2.33, 9.37, 35.55], [1.41, 6.23, 33.82], [0.58, 9.35, 33.89], [4.75, 6.07, 33.08], [-1.41, 8.45, 32.78], [-3.1, 10.04, 32.23], [3.38, 7.49, 31.56], [-3.39, 3.28, 31.3], [2.29, 3.41, 31.1]], "relaxed_positions_A": [[1.85, 6.5, 6.85], [1.58, 2.25, 6.7], [-2.24, 12.25, 8.7], [-4.86, 9.14, 8.55], [2.07, 5.14, 8.77], [-2.66, 8.95, 8.53], [-5.67, 8.23, 10.43], [-0.88, 2.73, 10.97], [-4.02, 6.48, 11.11], [-3.09, 11.31, 11.63], [-4.86, 9.23, 13.44], [0.0, 0.0, 13.44], [-1.76, 8.29, 13.44], [1.06, 5.95, 13.44], [-3.1, 11.35, 15.27], [-4.28, 6.16, 15.85], [-0.57, 3.08, 15.85], [1.76, 2.12, 16.43], [0.0, 0.0, 18.26], [-4.86, 9.23, 18.26], [1.95, 5.21, 18.26], [-2.65, 9.03, 18.26], [1.76, 2.12, 20.08], [-0.57, 3.08, 20.66], [-4.28, 6.16, 20.66], [-3.1, 11.35, 21.24], [2.56, 3.08, 23.07], [0.0, 0.0, 23.07], [-1.76, 8.29, 23.07], [1.06, 5.95, 23.07], [-3.11, 11.35, 24.89], [-4.02, 6.4, 25.49], [-0.86, 2.77, 25.54], [-5.73, 8.17, 25.98], [-2.27, 12.16, 27.89], [-4.86, 9.18, 27.74], [2.03, 5.19, 27.69], [-2.67, 8.95, 27.9], [-5.72, 8.21, 29.54], [1.89, 6.09, 30.0], [-4.41, 6.5, 6.85], [0.43, 8.4, 6.7], [-1.09, 6.09, 8.7], [1.4, 9.14, 8.55], [-4.19, 5.14, 8.77], [-1.51, 2.8, 8.53], [0.59, 8.23, 10.43], [-2.03, 8.88, 10.97], [2.24, 6.48, 11.11], [-1.94, 5.16, 11.63], [-3.71, 3.08, 13.44], [-1.15, 6.16, 13.44], [-0.61, 2.13, 13.44], [-5.21, 5.95, 13.44], [-1.95, 5.19, 15.27], [1.98, 6.16, 15.85], [-1.72, 9.23, 15.85], [0.61, 8.27, 16.43], [-1.15, 6.16, 18.26], [-3.71, 3.08, 18.26], [-4.31, 5.21, 18.26], [-1.5, 2.87, 18.26], [0.61, 8.27, 20.08], [-1.72, 9.23, 20.66], [1.98, 6.16, 20.66], [-1.95, 5.19, 21.24], [-3.71, 3.08, 23.07], [-1.15, 6.16, 23.07], [-0.61, 2.13, 23.07], [-5.21, 5.95, 23.07], [-1.92, 5.17, 24.92], [2.19, 6.54, 25.4], [-1.99, 8.92, 25.5], [0.59, 8.35, 26.13], [-1.06, 6.07, 27.94], [1.37, 9.24, 28.02], [-4.14, 5.29, 28.05], [-1.53, 2.79, 27.99], [0.3, 8.35, 29.75], [-4.23, 6.15, 30.36], [1.85, 3.21, 57.29], [-4.99, 6.3, 57.04], [-1.06, 3.02, 55.83], [-1.86, 6.29, 55.71], [2.29, 2.85, 54.94], [-3.6, 5.14, 54.29], [-5.53, 6.74, 54.1], [0.73, 4.14, 53.41], [-1.2, 5.74, 53.34], [0.25, 1.94, 52.55], [-2.89, 4.55, 51.94], [-3.67, 7.79, 51.82], [0.04, 4.72, 50.32], [0.81, 1.47, 50.2], [-3.42, 4.97, 49.57], [-4.85, 8.76, 48.81], [-2.94, 7.17, 48.74], [-1.83, 3.66, 47.95], [0.09, 2.07, 47.88], [-1.35, 5.87, 47.13], [1.83, 3.21, 46.5], [-4.81, 6.12, 46.37], [-1.11, 3.04, 44.88], [-1.88, 6.29, 44.75], [2.35, 2.79, 44.12], [-3.62, 5.15, 43.37], [-5.54, 6.74, 43.3], [0.76, 4.09, 42.51], [-1.15, 5.69, 42.44], [0.28, 1.89, 41.69], [-2.89, 4.55, 41.05], [-3.67, 7.79, 40.93], [0.04, 4.72, 39.44], [0.81, 1.47, 39.31], [-3.42, 4.97, 38.68], [-4.85, 8.76, 37.92], [-2.94, 7.17, 37.86], [-1.83, 3.66, 37.06], [0.09, 2.07, 37.0], [-1.35, 5.87, 36.25], [1.8, 3.25, 35.62], [-4.88, 6.15, 35.6], [-1.1, 3.14, 33.94], [-2.0, 6.39, 34.03], [-4.86, 8.76, 33.41], [-3.81, 5.08, 32.74], [-5.55, 6.7, 32.55], [-0.03, 4.69, 31.18], [-1.82, 6.02, 31.69], [-0.5, 2.64, 30.0], [4.4, 6.29, 57.29], [-2.44, 9.37, 57.04], [1.5, 6.1, 55.83], [0.7, 9.37, 55.71], [4.85, 5.92, 54.94], [-1.04, 8.21, 54.29], [-2.97, 9.82, 54.1], [3.29, 7.22, 53.41], [1.36, 8.82, 53.34], [2.8, 5.02, 52.55], [-0.34, 7.63, 51.94], [-1.11, 10.87, 51.82], [2.6, 7.8, 50.32], [3.37, 4.55, 50.2], [-0.86, 8.05, 49.57], [-2.3, 11.84, 48.81], [-0.39, 10.25, 48.74], [0.73, 6.74, 47.95], [2.64, 5.15, 47.88], [1.2, 8.95, 47.13], [4.39, 6.29, 46.5], [-2.26, 9.2, 46.37], [1.45, 6.12, 44.88], [0.68, 9.36, 44.75], [4.91, 5.86, 44.12], [-1.07, 8.23, 43.37], [-2.98, 9.82, 43.3], [3.32, 7.17, 42.51], [1.4, 8.76, 42.44], [2.84, 4.97, 41.69], [-0.34, 7.63, 41.05], [-1.11, 10.87, 40.93], [2.6, 7.8, 39.44], [3.37, 4.55, 39.31], [-0.86, 8.05, 38.68], [-2.3, 11.84, 37.92], [-0.39, 10.25, 37.86], [0.73, 6.74, 37.06], [2.64, 5.15, 37.0], [1.2, 8.95, 36.25], [4.34, 6.35, 35.59], [-2.31, 9.3, 35.51], [1.46, 6.06, 33.82], [0.62, 9.27, 33.86], [4.8, 5.93, 33.12], [-1.29, 8.35, 32.6], [-3.11, 9.91, 32.3], [3.47, 7.35, 31.58], [-3.7, 2.58, 31.63], [2.25, 3.57, 31.12]], "largest_force_eV_per_A": 0.031}, "notes_on_the_results": {"warnings": ["Alone, the slab of BaCu₂Se₂ has states deep in its gap, as a face that isn't fully reconstructed does. Its bare levels, the dipole and the work may therefore be far from a real surface's.", "The interface has rearranged, moving an atom of Cu in BaCu₂Se₂ by 1.5 Å. The work includes that, and another search could end elsewhere."]}, "run_times": ["structure search with the learned potential PET-MAD and D3 (180 atoms): 562 s on 16 vCPUs (AMD EPYC).", "r²SCAN+rVV10 potentials and edges of a bulk crystal in our DFT code, 2 runs (8 to 20 atoms): 5 to 10 s each on 16 vCPUs (AMD EPYC).", "HSE06 band edges of a bulk crystal in our DFT code (8 atoms): 12 s on 16 vCPUs (AMD EPYC).", "HSE06 band edges of a bulk crystal in our DFT code (20 atoms): 23 s on 60 vCPUs (AMD EPYC).", "r²SCAN+rVV10 relaxation of a slab in our DFT code, 7 runs (80 to 180 atoms): 38 to 1,228 s each on 16 vCPUs (AMD EPYC, Intel Xeon).", "r²SCAN+rVV10 single point of a slab in our DFT code, 7 runs (80 to 180 atoms): 55 to 1,015 s each on 16 vCPUs (AMD EPYC, Intel Xeon)."]}